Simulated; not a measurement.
{"film": "amorphous In–Ga–Zn oxide (In:Ga:Zn = 3:2:1)", "defect": "one F in place of an O", "series": "F atoms in place of O in amorphous In–Ga–Zn oxide (In:Ga:Zn = 3:2:1), from site to site", "method": "Plane-wave PAW DFT in our DFT code, at the one k-point (¼, ¼, ¼) and at the film's own fixed lattice. r²SCAN found the structures, with the middle of a smooth cutoff at 330 eV in the searches and then at 540 eV. HSE06, DD-PBE0 and HISS are single points at those structures, at 510 eV. DD-PBE0 has 1/ε∞ = 0.267 of exact exchange, by the film's calculated ε∞, and HISS is a double range-separated hybrid. An even number of electrons was relaxed without spin, and then tested for a lower magnetic state in r²SCAN, but not in the hybrids. \"HSE06, relaxed\" is no single point, but has each structure converged again in HSE06. At each charge DFT relaxed starting structures about the site. Where a first round of those gave a form of the wanted sort, with an even number of electrons, a learned potential proposed more. The lowest form of that sort was taken, which needn't be the lowest in the cell. Where hops were searched, it then settled, step by step, into any lower minimum that it reaches with its charge kept, either over less than 0.2 eV or, if that minimum is no hop away, by a way no higher than its lowest hop. The film wasn't annealed about it. At +1 it's the ion F⁻ at the chosen O's site, or within 2.5 Å of it. At −1, r²SCAN searched for a form that traps two further electrons on metals, of which one lies within 4.2 Å of that site or of the ion. Where there is none, or the level (+1/−1) lies over the conduction edge, it's a shallow donor as far as this search shows, and any such trap is at most metastable. Its starts had the ion at or beside its site, so that form and level are for an ion that has had no time to diffuse away. Parting into a neutral vacancy and a distant ion is often lower, and is estimated apart, where both were calculated. That adds the vacancy's formation energy to that of the added ion that is its cell's lowest in r²SCAN, with no interaction or barrier. Charge 0 wasn't searched, since all three traps of one electron that we tested gave it to the band in a larger cell. A hop moves the defect by over 1.5 Å, or changes which anions are bonded to each other. It keeps its charge all the way, and in r²SCAN has a barrier back of at least 0.15 eV. Ways on which the charge leaves for a band weren't aimed at, and don't count. A move of under 2.5 Å counts only if the ion both loses a metal and gains one. Changing places with an O was hardly searched. A hop may only cross the void that it's in, and leaving that can take several times as much, so the lowest doesn't show how mobile it is. Its hops were aimed at places between the film's atoms. Most leave its own site vacant, though an O may move in. Those by way of a second vacancy, which may be far lower, weren't searched. A hop's barrier is r²SCAN's highest saddle over the start, with no zero-point energy or correction for images. Where it has several, those within 0.1 eV of that one were tested too, and some lower ones, as where its prefactor is large. Its rate adds the waiting time over any of them that lengthens the wait by a quarter or more in some method. An untested one may still be the slowest. A rate is along that one way, and counts no time in any minimum but the start. A hop's end may fall further. A single hop may be undone, so these aren't the activation energies of diffusion. Climbing-image nudged elastic bands (NEBs) ran towards the likeliest neighbouring minima. A saddle was sought at each hump, and any that converged was relaxed down both sides, until saddles, or NEBs with no hump, joined the two ends, or a few rounds had run. The lowest hops found are given, with each sort of end in turn. Rates are from harmonic transition-state theory with quantum modes and no thermal expansion, times Skodje and Truhlar's tunnelling factor for a parabolic barrier. A prefactor is one saddle's rate divided by exp(−barrier/kT), so it includes the zero-point energy, which the barrier leaves out. Every method's rate has r²SCAN's prefactor, in which any other mode within 15 cm⁻¹ of zero counts as 15. The modes are the whole cell's, at the lower cutoff. Structures and charges are r²SCAN's. A way that was still unjoined after a few rounds of NEBs was dropped, unless those put it under every joined hop, in which case more were run. In, Ga and Zn count as bonded to O, F or N within 2.65, 2.35 and 2.5 Å, and to Cl within 0.35 more. Two anions are bonded within 2.1 Å, or 2.3 with Cl. A metal's count of O leaves out an added O₂. Its bond to O is broken or made if it passes that length by 0.15 Å on both sides.", "film's_making": "The film is modelled by 8 cubic, periodic and stoichiometric cells of 174 atoms, with no surface and no hydrogen of their own. A learned potential cooled each from a melt, at 10 K/ps from 1,900 to 700 K, at no pressure. r²SCAN relaxed the cells to zero pressure, though a cube keeps a shear stress of about 1 GPa, and aged them: it put a vacancy (neutral, and +2) or a proton at each O, or a hydride beside each metal atom, relaxed, undid that and relaxed again, and kept any form that was over 0.04 eV lower with no O–O or metal–metal bond. A wider search can still find lower ones. A sputtered or ALD film isn't made so, and its structure may differ.", "known_errors": "At 14 sites of seven such defects in two compositions, r²SCAN's search was repeated with about twice the starts and paths. Two, of F and Cl in an O's place, found lower starts and hadn't ended. Of the others' 14 lowest barriers, eight stayed within 0.05 eV, and six fell, by 3 to 23%, so a lower hop is often missed. Converged again in cells four times as large, in r²SCAN at the lower cutoff, 13 barriers moved by 0.06 eV (root mean square; 4% of their mean), and one of them by about 20%. Another, which moves 26 atoms, didn't converge there. At the same structures, 94 r²SCAN barriers, none of them O₂'s, differed in VASP by 0.05 eV (root mean square; 4% of their mean), and the oxide ion's by 9%. Against the RPA at the same structures, 131 barriers of F, Cl, N₂ and the oxide ion differed by 8% in r²SCAN, 4% in HSE06, 5% in DD-PBE0 and 14% in HISS (root mean squares, over their mean of 1.3 eV). These defects' prefactors weren't tested, and nor was the harmonic approximation.", "lab_check": "We know of no measured barrier or rate that is surely this defect's, so these values are unchecked.", "cell": {"atoms": "In36 Ga24 Zn12 O102", "side_Å": 12.98, "film's_density_g/cm³": 6.15}, "site": "cell 5, site 73 (In2Ga), an O that was chosen at random, apart from its cell's others", "charges": [{"charge": "+1", "start": {"it_is": "a fluoride ion", "its_anions": [{"atom": "F", "its_metals_(and_how_many_O_each_has)": "In at 2.13 Å (5 O), In at 2.21 Å (5 O)", "Bader_charge_e": -0.8}]}, "search": "18 relaxations at neighbouring places, 18 NEBs and 18 saddles, some of which may be the same", "hops": [{"hop": "F moves to another place", "its_move_Å": 1.87, "its_metals": {"kept": "In", "lost": "In", "gained": "Zn"}, "from_its_site_at_the_start_and_the_end_Å": [0.1, 1.9], "an_O_ends_within_1_Å_of_where_it_was": false, "saddles_on_the_way": 2, "film's_change": {"furthest_move": "F by 1.87 Å", "move_over_0.5_Å": "1 F, 7 O and 1 In", "bonds_broken": "5 In–O, 1 Ga–O and 2 Zn–O", "bonds_made": "6 In–O and 1 Ga–O"}, "saddle": {"its_unstable_mode_moves_most": "F", "its_anions": [{"atom": "F", "its_metals_(and_how_many_O_each_has)": "Ga at 2.04 Å (4 O), Ga at 2.34 Å (4 O), Zn at 2.49 Å (3 O)", "Bader_charge_e": -0.82}], "atoms_within_3.5_Å_of_the_moving_F_xyz": "F 0.00 0.00 0.00; Ga 1.75 -0.49 -0.93; Ga -0.90 -0.01 -2.16; O 0.54 -1.22 -2.07; Zn -2.15 -1.14 0.51; O -0.72 2.16 1.03; O 2.20 -1.29 0.62; In 0.61 2.55 -0.58; O -2.36 -0.58 -1.25; O 2.31 1.25 -1.22; O -0.29 1.72 -2.31; O 0.04 -0.91 2.86; In -0.08 1.29 2.74; Ga 1.86 -0.94 2.44", "imaginary_wavenumber_cm⁻¹": 82}, "end": {"it_is": "a fluoride ion", "its_anions": [{"atom": "F", "its_metals_(and_how_many_O_each_has)": "Zn at 1.91 Å (3 O), In at 2.19 Å (5 O)", "Bader_charge_e": -0.78}]}, "end_over_the_start_eV": {"r²SCAN": 0.79, "HSE06": 0.76, "DD-PBE0": 0.75, "HISS": 0.67, "HSE06, relaxed": 0.73}, "barrier_eV": {"r²SCAN": 1.06, "HSE06": 1.02, "DD-PBE0": 1.02, "HISS": 0.99, "HSE06, relaxed": 1.02}, "barrier's_range_across_methods": {"eV": 0.07, "percent_of_their_mean": 6}, "zero-point_change_eV": 0.02, "rates": {"100 °C": {"prefactor_THz": 1.8, "log10_of_the_rate_per_second": {"r²SCAN": -2.1, "HSE06": -1.6, "DD-PBE0": -1.5, "HISS": -1.2, "HSE06, relaxed": -1.5}, "range_in_decades": 0.9}, "250 °C": {"prefactor_THz": 2.1, "log10_of_the_rate_per_second": {"r²SCAN": 2.1, "HSE06": 2.5, "DD-PBE0": 2.5, "HISS": 2.7, "HSE06, relaxed": 2.5}, "range_in_decades": 0.6}, "400 °C": {"prefactor_THz": 2.2, "log10_of_the_rate_per_second": {"r²SCAN": 4.4, "HSE06": 4.7, "DD-PBE0": 4.7, "HISS": 4.9, "HSE06, relaxed": 4.7}, "range_in_decades": 0.5}}}], "barriers_of_the_other_hops_that_were_found,_in_r²SCAN_at_the_lower_cutoff_eV": [1.68, 2.35, 2.36], "notes": ["r²SCAN's search also met a minimum 0.13 eV under the start, with the defect 3.1 Å away and 6 of the atoms moved by over 0.5 Å."]}], "note_on_the_runs": "A run of rough relaxations has up to four, with the time of all and the steps of the longest.", "run_times": ["rough r²SCAN relaxations of a search, in our DFT code, 5 runs (174 atoms): 943 to 3,240 s each on 4 vCPUs (AMD EPYC, Intel Xeon).", "rough r²SCAN bands, with their saddles and descents, in our DFT code, 18 runs (174 atoms): 248 to 6,320 s each on 4 vCPUs (AMD EPYC, AMD EPYC 9755, Intel Xeon).", "r²SCAN saddle search and single point, in our DFT code (174 atoms): 240 s on 8 vCPUs (AMD EPYC).", "single points in HSE06, DD-PBE0, HISS, with the search for lower states, in our DFT code, 2 runs (174 atoms): 44 to 53 s each on one H100.", "HSE06 saddle search and single point, in our DFT code (174 atoms): 32 s on one H100.", "r²SCAN relaxation and single point, in our DFT code (174 atoms): 247 s on 8 vCPUs (AMD EPYC 9755).", "HSE06 relaxation and single point, in our DFT code (174 atoms): 23 s on one H100.", "the whole cell's rough r²SCAN force constants, by finite differences, in our DFT code, 3 runs (174 atoms): 214 to 233 s each on one H100.", "single points in r²SCAN, HSE06, DD-PBE0, HISS, with the search for lower states, in our DFT code, 2 runs (174 atoms): 44 to 55 s each on one H100."]}